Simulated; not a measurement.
{"formula": "SiP", "space_group": "C2/m", "property": "Bader charges", "method": {"name": "r²SCAN+rVV10, with Bader's analysis of the density", "program": "our DFT code", "known_error": "In our tests on over 100 crystals, our DFT code's and VASP's mean charges of an element differed by 0.01 e in the median, and by about 0.3 e at most, in perchlorates, where our DFT code's match a calculation with all the electrons."}, "notes": ["Sites are numbered by element in the order of the structure's list, and are given only where an element's atoms differ by 0.05 e or more.", "A Bader charge is not an oxidation state: in a salt it's usually smaller, and in an alloy it also counts how the atoms share the space.", "Our own script averages the atoms' charges, and gives any maximum of the density on a bond between two like atoms of a non-metal or metalloid to those atoms.", "The remaining notes are on the crystal's structure and ground state.", "The gap in r²SCAN+rVV10 is typically 20 to 30% too narrow, by our tests."], "structure": {"cell": {"a": 15.849, "b": 3.522, "c": 9.349, "beta": 107.69}, "sites": [["Si", "4i", 0.0686, 0, 0.0941], ["Si", "4i", 0.2597, 0, 0.7058], ["Si", "4i", 0.3676, 0, 0.5818], ["P", "4i", 0.0426, 0, 0.3226], ["P", "4i", 0.3501, 0, 0.9457], ["P", "4i", 0.3342, 0, 0.329]], "relaxed_in": "r²SCAN+rVV10", "starting_structure": "a guess, made by putting other elements into a known structure and scaling its cell"}, "values": {"mean_charges_e": {"Si": 1.49, "P": -1.49}, "charges_of_unlike_sites_e": {"Si1": 1.44, "Si2": 1.51, "Si3": 1.52}, "mean_basin_volumes_Å3": {"Si": 11.4, "P": 30.0}}, "ground_state": {"method": "r²SCAN+rVV10", "program": "our DFT code", "energy_above_hull_meV_per_atom": 0, "magnetic_order": "none"}, "run_times": {"this_property": ["Our DFT code, r²SCAN+rVV10 single point with Bader charges (12 atoms, 180 k-points): 10 s on 16 vCPUs (AMD EPYC)."]}}